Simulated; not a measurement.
{"reaction": "CuCl + CH3CH2OH → Cu(CH3CH2O) + HCl", "what": "Protolysis in the gas: the CH3CH2O of CH3CH2OH takes the place of Cl on Cu, and that leaves with its H.", "about": "One reaction of two uncharged molecules in the gas. The first is a precursor for atomic layer or chemical vapour deposition, a fragment of one or the product of its earlier exchanges, and the other a co-reactant, etchant, by-product or radical that it may meet. Such reactions run where doses overlap, and are only analogues of those on a surface. The reaction was listed by rule, so the same pair may react faster in another way, and its molecules may never have been made. Each is taken as a monomer, though some, such as BH3 and many of Al's, dimerise. Formulas show which atoms are joined, and no multiple bonds.", "method": {"program": "PySCF 2.15.1, in Gaussian basis sets with density fitting. Elements beyond Kr have scalar-relativistic core potentials, and lighter ones no relativity.", "search": "The learned potential OrbMol-v2 searched each molecule's shapes, conformers and spins. It sought the path from random guesses with the bonds half made, and by drawing the free molecules together, and followed each saddle down on both sides. Isomers of one complex are taken to interconvert freely.", "structures": "The lowest few forms of each molecule and the lowest path's saddles were relaxed in ωB97X-D3(BJ), in def2-TZVP with def2-SVP on C and H. So were that path's intermediates, and the reactants' complex and the deepest one where the potential binds them by over 34 kJ/mol, in one whole spin. That functional also gave the harmonic vibrations (by finite differences), the dipoles, the Mayer bond orders and the Hirshfeld charges, whose free atoms are spherical, spin-restricted Hartree–Fock ones.", "energies": "Single points on those structures in def2-TZVPD, with no counterpoise correction. ωB97M-V is the main method, and each molecule has the spin that is lowest in it. Open shells are unrestricted, and so is a singlet saddle, pair's complex or molecule with a partly filled d shell, where ωB97X-D3(BJ) finds that lower. Those states were tested for stability only in that functional, from which the others start. The d⁰ molecules of Cr, Ru and Os were tested too, unless a doubt says otherwise, but are taken as open shells only where all four functionals prefer that by 8 kJ/mol or more, since exact exchange favours it. Other singlet molecules are restricted and untested. r²SCAN has no exact exchange, and usually puts barriers too low. Spin–orbit coupling is left out, but for the levels of free O, OH and halogen atoms, which are from separate first-order PBE0 runs in our DFT code.", "CCSD(T)": "On restricted Hartree–Fock orbitals with a frozen core, in def2-TZVPP, plus MP2's change on going to def2-QZVPP. It isn't extrapolated to a complete basis. Transition metals' outer s and p shells, and the d shells of Ga to Br and In to I, are correlated in these valence bases with no counterpoise correction, which overbinds their saddles and complexes (by up to 26 kJ/mol, or 39%, in a few tests in MP2).", "thermal_terms": "Ideal gases at 1 bar, of rigid rotors with unscaled harmonic vibrations, each in one conformer. The entropy of modes under about 100 cm⁻¹ is damped by Grimme's formula. All the methods share these terms.", "rates": "Transition-state theory from the free reactants over each saddle, with Eckart's tunnelling. That is in series with their meeting, as hard spheres 5 Å across, and with the products' parting, by detailed balance with such a meeting (or for a single product, with its falling apart at kT/h). They're forward rates, in the limit of high pressure, with any complex in a steady state. An error of 10 kJ/mol changes one eightfold at 300 °C. The shared entropies' error can be tenfold too, and isn't in the spread."}, "known_errors": ["Against measurements on small molecules, ωB97M-V missed three of our five marks. Its reaction enthalpies are off by 7 kJ/mol on average (8%) in 27 cases with no transition metal, which passed, and by 20 (24%) in 14 with one, which missed. Its 16 rates of abstraction are off threefold on average, which passed. Its 12 other rates are off twentyfold, and their changes between like cases by 106%, which missed. The worst are its only two of transition metals: Ti(NMe2)4 with NH3 is ten million times too slow, for no known reason, and Fe(CO)4 with H2, which changes spin, 20,000 times too fast. Its 20 activation energies are off by 7 kJ/mol (42%), which missed. In that order CCSD(T), which lacks that Ti case, is off by 6%, 16%, elevenfold, eightfold and 21%. Four more cases have no calculated rate. Nearly all the rates are of silanes and germanes, and none is of Mo, W, Ru, Rh or Ir, nor of an exchange between centres, a silylation, an addition to an oxo or a transfer of O.", "In 47 random cases with a rate, most of them small, a separate search from other random starts gave one over ten times higher in 1 (2%), by 300,000 times, and over ten times lower in 2.", "DFT refines only the potential's lowest saddle for a stage, unless that fails. "], "molecules": {"CuCl": {"spin": "singlet", "reacting_bonds": ["Cu–Cl 2.08 Å, order 0.94"], "charges_e": ["Cu +0.42"], "dipole_D": 5.57, "symmetry_number": 1}, "CH3CH2OH": {"spin": "singlet", "reacting_bonds": ["H–O 0.96 Å, order 0.98"], "dipole_D": 1.66, "symmetry_number": 1}, "Cu(CH3CH2O)": {"spin": "singlet", "reacting_bonds": ["Cu–O 1.80 Å, order 0.84"], "charges_e": ["Cu +0.42"], "dipole_D": 4.18, "symmetry_number": 1}, "HCl": {"spin": "singlet", "reacting_bonds": ["H–Cl 1.28 Å, order 0.99"], "dipole_D": 1.26, "symmetry_number": 1}}, "reaction_enthalpy_at_298_K_kJ_mol": {"ωB97M-V": 126.0, "PW6B95-D3(BJ)": 123.9, "PBE0-D3(BJ)": 124.8, "r²SCAN-D4": 108.6, "CCSD(T)": 118.0, "range": "17.4 kJ/mol, 14% of their mean size", "signs": "agree"}, "of_which_zero_point_kJ_mol": -13.2, "reaction_entropy_at_298_K_J_mol_K": -0.3, "ωB97M-V_reaction_free_energy_at_1_bar_kJ_mol": {"100 °C": 126.4, "200 °C": 126.7, "300 °C": 127.1, "400 °C": 127.4}, "paths": [{"whole_spin": "singlet", "tries": 72, "path": "The lowest found. A lower one may exist.", "stages": [{"no_barrier": "On the potential the free products can fall together into the reactants' complex with no barrier. ωB97X-D3(BJ) single points at 23 places on that approach, from +1 to -275 kJ/mol over those molecules in their lowest spins, show none over 4 kJ/mol, though one between two of them wouldn't show, and that functional and basis tend to bind more than ωB97M-V does."}], "lowest_complexes_found": [{"what": "the reactants' complex", "enthalpy_over_the_free_reactants_at_298_K_kJ_mol": {"ωB97M-V": -121.2, "PW6B95-D3(BJ)": -119.2, "PBE0-D3(BJ)": -122.3, "r²SCAN-D4": -142.0, "range": "22.8 kJ/mol, 18% of their mean size", "signs": "agree"}, "entropy_at_298_K_J_mol_K": -135.5, "parting": ["Cu–Cl 2.09 Å, order 0.96", "H–O 0.96 Å, order 0.95"], "forming": ["Cu–O 1.96 Å, order 0.35", "H–Cl 4.55 Å, order 0.00"], "charge_on_the_first_reactants_atoms_e": -0.22}]}], "rates": {"no_saddle": "The methods enter only by the reaction's free energy, so their agreement says nothing of the rate's error.", "°C": [100, 200, 300, 400], "log10_rate_constant_cm3_per_molecule_and_s": {"ωB97M-V": [-27.1, -23.3, -20.9, -19.1], "PW6B95-D3(BJ)": [-26.8, -23.1, -20.7, -19.0], "PBE0-D3(BJ)": [-26.9, -23.2, -20.7, -19.0], "r²SCAN-D4": [-24.6, -21.4, -19.3, -17.8], "CCSD(T)": [-25.9, -22.4, -20.1, -18.5], "range": [2.5, 1.9, 1.6, 1.3]}, "ωB97M-V_log10_chance_per_collision": [-17.7, -14.0, -11.5, -9.9], "ωB97M-V_limited_at_300_°C_by": "the products' parting, so this is only a ceiling, and the need to line up can make the real rate far lower"}, "doubts": ["Some of these results are doubtful; see the notes after them."], "notes_on_the_results": {"doubts": ["At 100 °C and 1 bar a complex's free energy in ωB97M-V is 70 kJ/mol under both the free reactants' and the products'. So once collisions have cooled it the pair can be held there, and the products may come far more slowly than this rate, which counts only free reactants."]}, "run_times": ["search over shapes, conformers and spins, with the learned potential OrbMol-v2, 4 runs (2 to 9 atoms): 8 to 20 s each on 4 vCPUs (AMD EPYC, Intel Xeon).", "ωB97X-D3(BJ) relaxations and vibrations, and single points in four functionals, in PySCF (2 atoms): 22 s on 16 vCPUs (AMD EPYC).", "ωB97X-D3(BJ) relaxations and vibrations, and single points in four functionals, in PySCF, 2 runs (2 to 9 atoms): 8 to 112 s each on 4 vCPUs (AMD EPYC, Intel Xeon).", "ωB97X-D3(BJ) relaxations and vibrations, and single points in four functionals, in PySCF (9 atoms): 187 s on 8 vCPUs (AMD EPYC).", "search for a reaction's path, with the learned potential OrbMol-v2 (11 atoms): 211 s on 16 vCPUs (AMD EPYC).", "ωB97X-D3(BJ) single points along a path, in PySCF (11 atoms): 319 s on 8 vCPUs (AMD EPYC).", "ωB97X-D3(BJ) relaxation of a complex, its vibrations, and single points in four functionals, in PySCF (11 atoms): 336 s on 8 vCPUs (AMD EPYC).", "CCSD(T) in a triple-zeta basis, and MP2 in that and a quadruple-zeta one, in PySCF, 3 runs (2 to 9 atoms): 4 to 73 s each on 4 vCPUs (AMD EPYC, Intel Xeon).", "CCSD(T) in a triple-zeta basis, and MP2 in that and a quadruple-zeta one, in PySCF (9 atoms): 500 s on 8 vCPUs (AMD EPYC)."]}